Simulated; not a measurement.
{"formula": "NaSiON", "space_group": "Pca2_1", "property": "orbital make-up of the electronic states", "method": {"name": "r²SCAN, with Löwdin's projections of the states", "program": "our DFT code", "known_error": "In our tests on 61 crystals, our DFT code and VASP agreed within 0.05 eV on a centre and 1 point on a share nine times in ten, but another choice of orbitals often changes a share by 10 to 60% of itself, and typically moves a centre by 0.1 eV, or by 0.3 for an early metal's d and 0.7 for a metal's p."}, "notes": ["Our DFT code projects the states on free atoms' orbitals, made orthogonal by Löwdin's method, and our own script averages over energy, so counts and shares are approximate.", "A shell's centre is the mean energy of the middle 80% of its filled states, over all its element's atoms, and its marks are the means around their 10% and 90% points. Its count includes its share of the bonds, so a formally empty shell has one too.", "What a shell has below the lowest energy that is counted, as in the 2s bands of N, O and F, is left out, so its count can be short.", "Energies are from the valence-band top, and states are counted down to −12 eV. A shell may have gaps between its marks, so its centre is a mean and needn't be a level. Weight in a distant band can pull a mark far out, and the centre too.", "The shares of the highest filled and the lowest empty state are means over any states that are degenerate with them. Those within 0.3 eV can differ, since a flatter band nearby can outweigh that state.", "The remaining notes are on the crystal's structure and ground state.", "The gap in r²SCAN is typically 20 to 30% too narrow, by our tests."], "caution": "Some of these results are doubtful; see the notes after them.", "values": {"filled_shells": {"Si 3p": {"electrons_per_atom": 1.1, "centre_eV": -4.4, "lower_mark_eV": -7.0, "upper_mark_eV": -2.2}, "O 2p": {"electrons_per_atom": 5.2, "centre_eV": -2.21, "lower_mark_eV": -4.2, "upper_mark_eV": -0.9}, "N 2p": {"electrons_per_atom": 4.6, "centre_eV": -3.41, "lower_mark_eV": -7.3, "upper_mark_eV": -0.5}}, "shares_within_0.3_eV_of_the_valence_band_top_percent": {"N 2p": 70, "O 2p": 25, "Si 3p": 1, "the rest": 4}, "shares_within_0.3_eV_of_the_conduction_band_bottom_percent": {"Si 3p": 2, "O 2p": 1, "N 2p": 1, "the rest": 95}, "shares_of_the_highest_filled_state_percent": {"N 2p": 81, "O 2p": 13, "Si 3p": 1, "the rest": 4}, "shares_of_the_lowest_empty_state_percent": {"Si 3p": 1, "the rest": 98}}, "structure": {"cell": {"a": 5.331, "b": 7.177, "c": 4.813}, "sites": [["Na", "4a", 0.0593, 0.1318, 0], ["Si", "4a", 0.0866, 0.6045, 0.0377], ["O", "4a", 0.0026, 0.8171, 0.9895], ["N", "4a", 0.1203, 0.5565, 0.3915]], "relaxed_in": "r²SCAN", "starting_structure": "a guess, made by putting other elements into another crystal's structure, and relaxing or resizing it with learned potentials"}, "ground_state": {"method": "r²SCAN", "program": "our DFT code", "energy_above_hull_meV_per_atom": 0, "magnetic_order": "none"}, "notes_on_the_results": {"notes": ["The rest of the states lies in shells that aren't named, such as most elements' outer s, or in no orbital, as between the atoms. At the conduction-band bottom it is so large that the named shells are a poor description. Most metals' empty p shells aren't projected on, so their neighbours' counts and shares take in part of that weight."]}, "run_times": {"this_property": ["Our DFT code, r²SCAN single point with density of states (16 atoms, 100 k-points, 1,056-point k-mesh for the density of states): 31 s on 16 vCPUs (Intel Xeon)."]}}